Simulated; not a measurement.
{"series": "Selective deposition: HfCl₄ [hafnium tetrachloride] on a layer of each inhibitor on amorphous TiO₂ with 4.1 OH per nm²", "what_changes": "the inhibitor", "about": "These values are gathered from the members' own records, and the series may have further members that aren't given here. A pair of members is compared in the methods that have both. The methods disagree on it if two put it in opposite orders, each by more than any stated margin, and it's otherwise too close to tell if one is within that margin. Signs are counted likewise. A percentage is null where the mean size is within the margin. Agreement between methods doesn't show that they're right.", "quantities": [{"quantity": "the whole precursor's adsorption energy on the full layer, in eV", "methods_and_checks": ["Plane-wave PAW DFT on slabs in the DFT code. Learned potentials proposed the structures, r²SCAN+rVV10 converged them, and any other method is a single point on those. Energies have no zero-point terms. Each member has the fastest of its searched reactions, by transition-state theory at 250 °C and 10 Pa, so the sort can change along the series. A product can fall back until its by-product leaves, or until a further step uses it up, which is assumed to take a second. An H atom that splits off an arriving molecule on a metal is assumed not to return. The layer is one packing in a small periodic cell, on an ideal slab, and a missing molecule repeats in every cell. A real layer has a range of gaps, and boundaries and dirt, and can spread aside to make room. A co-reactant can also change it, as by hydrolysing a silane's remaining ligands. So these numbers don't say whether a real film grows. No barrier in a layer has been checked against a measurement. Forty cases on layers were searched again, from another seed and with twice the effort. In r²SCAN+rVV10, 76 bound states moved by 0.06 eV on average (5% of the binding), and three were lower by 0.2 to 0.9 eV. 126 reactions' tops moved by 0.15 eV (13% of their mean distance from the gas's level): 12 were lower by 0.2 to 1.3 eV, and 14 higher by 0.2 to 1.0. So the fastest rate at 250 °C moved over a hundredfold on 17 of 75 faces. Both searches share their potentials and their rules for sites, and can miss the same path. These are calculated steps on ideal slabs, and no forecast of whether or where a film grows, even where the methods agree. A rule that we built on such steps called 22 of 50 published cases of selective deposition rightly (44%), where always saying “no selectivity” gets 25."], "members": [{"member": "BuPO₃H₂ [butylphosphonic acid]", "r²SCAN+rVV10": -1.61, "rev-vdW-DF2": -1.29, "optB88-vdW": -1.57, "HSE06-D3(BJ)": -1.67, "ωB97M-V": -1.8}, {"member": "BuSH [butanethiol]", "r²SCAN+rVV10": -2.03, "rev-vdW-DF2": -1.67, "optB88-vdW": -1.89, "HSE06-D3(BJ)": -2.26, "ωB97M-V": -2.22}, {"member": "EtOH [ethanol]", "r²SCAN+rVV10": -1.9, "rev-vdW-DF2": -1.52, "optB88-vdW": -1.8, "HSE06-D3(BJ)": -1.94, "ωB97M-V": -2.01}, {"member": "Hacac [acetylacetone (enol)]", "r²SCAN+rVV10": -1.92, "rev-vdW-DF2": -1.61, "optB88-vdW": -1.92, "HSE06-D3(BJ)": -2.18, "ωB97M-V": -2.11}, {"member": "Si(nPr)(OMe)₃ [trimethoxy(propyl)silane]", "note": "It binds more strongly beyond a barrier to its entry.", "r²SCAN+rVV10": -1.51, "optB88-vdW": -1.46, "HSE06-D3(BJ)": -1.48, "ωB97M-V": -1.67}, {"member": "SiMe₂(NMe₂)₂ [bis(dimethylamino)dimethylsilane]", "r²SCAN+rVV10": -1.28, "rev-vdW-DF2": -0.91, "HSE06-D3(BJ)": -1.46}, {"member": "SiMe₃(NMe₂) [(dimethylamino)trimethylsilane]", "note": "It binds more strongly beyond a barrier to its entry.", "r²SCAN+rVV10": -0.44, "rev-vdW-DF2": -0.41, "optB88-vdW": -0.6, "HSE06-D3(BJ)": -0.57, "ωB97M-V": -0.5}, {"member": "aniline", "r²SCAN+rVV10": -2.32, "rev-vdW-DF2": -1.97, "optB88-vdW": -2.31, "HSE06-D3(BJ)": -2.66}, {"member": "hexyne [3-hexyne]", "r²SCAN+rVV10": -1.92, "rev-vdW-DF2": -1.58, "optB88-vdW": -1.84, "HSE06-D3(BJ)": -2.11}]}, {"quantity": "the whole precursor's adsorption energy on the layer with one molecule missing, in eV"}, {"quantity": "the energy of the fastest reaction's top on the layer with one molecule missing, from the reactants, in eV", "methods_and_checks": ["Plane-wave PAW DFT on slabs in the DFT code. Learned potentials proposed the structures, r²SCAN+rVV10 converged them, and any other method is a single point on those. Energies have no zero-point terms. Each member has the fastest of its searched reactions, by transition-state theory at 250 °C and 10 Pa, so the sort can change along the series. A product can fall back until its by-product leaves, or until a further step uses it up, which is assumed to take a second. An H atom that splits off an arriving molecule on a metal is assumed not to return. The layer is one packing in a small periodic cell, on an ideal slab, and a missing molecule repeats in every cell. A real layer has a range of gaps, and boundaries and dirt, and can spread aside to make room. A co-reactant can also change it, as by hydrolysing a silane's remaining ligands. So these numbers don't say whether a real film grows. No barrier in a layer has been checked against a measurement. Forty cases on layers were searched again, from another seed and with twice the effort. In r²SCAN+rVV10, 76 bound states moved by 0.06 eV on average (5% of the binding), and three were lower by 0.2 to 0.9 eV. 126 reactions' tops moved by 0.15 eV (13% of their mean distance from the gas's level): 12 were lower by 0.2 to 1.3 eV, and 14 higher by 0.2 to 1.0. So the fastest rate at 250 °C moved over a hundredfold on 17 of 75 faces. Both searches share their potentials and their rules for sites, and can miss the same path. These are calculated steps on ideal slabs, and no forecast of whether or where a film grows, even where the methods agree. A rule that we built on such steps called 22 of 50 published cases of selective deposition rightly (44%), where always saying “no selectivity” gets 25."], "members": [{"member": "BuPO₃H₂ [butylphosphonic acid]", "note": "[C₄H₁₀O₃P]H* + HfCl₄ → [C₄H₁₀O₃P]HfCl₃* + HCl, where the inhibitor's group is in square brackets. Somewhere on its path other bonds changed too, or an inhibitor was pushed up.", "r²SCAN+rVV10": -0.64, "rev-vdW-DF2": -0.53, "optB88-vdW": -0.71, "HSE06-D3(BJ)": -0.76, "ωB97M-V": -0.72}, {"member": "BuSH [butanethiol]", "note": "O–H* + HfCl₄ → O–HfCl₃* + HCl. Somewhere on its path other bonds changed too, or an inhibitor was pushed up.", "r²SCAN+rVV10": -1.0, "rev-vdW-DF2": -0.8, "optB88-vdW": -1.01, "HSE06-D3(BJ)": -1.14, "ωB97M-V": -1.03}, {"member": "EtOH [ethanol]", "note": "O–H* + HfCl₄ → O–HfCl₃* + HCl. Its top is a constrained structure, and no saddle. Its products apart lie higher still.", "r²SCAN+rVV10": -1.15, "rev-vdW-DF2": -0.93, "optB88-vdW": -1.21, "HSE06-D3(BJ)": -1.34, "ωB97M-V": -1.2}, {"member": "Hacac [acetylacetone (enol)]", "note": "O–H* + HfCl₄ → O–HfCl₃* + HCl.", "r²SCAN+rVV10": -0.92, "rev-vdW-DF2": -0.63, "optB88-vdW": -0.87, "HSE06-D3(BJ)": -1.11, "ωB97M-V": -0.94}, {"member": "Si(nPr)(OMe)₃ [trimethoxy(propyl)silane]", "note": "O–H* + HfCl₄ → O–HfCl₃* + HCl. Somewhere on its path other bonds changed too, or an inhibitor was pushed up.", "r²SCAN+rVV10": -1.21, "rev-vdW-DF2": -0.91, "optB88-vdW": -1.17, "HSE06-D3(BJ)": -1.37, "ωB97M-V": -1.23}, {"member": "SiMe₂(NMe₂)₂ [bis(dimethylamino)dimethylsilane]", "note": "O–H* + HfCl₄ → O–HfCl₃* + HCl. Its top is a constrained structure, and no saddle. Somewhere on its path other bonds changed too, or an inhibitor was pushed up.", "r²SCAN+rVV10": -1.35, "rev-vdW-DF2": -1.17, "optB88-vdW": -1.41, "HSE06-D3(BJ)": -1.55}, {"member": "SiMe₃(NMe₂) [(dimethylamino)trimethylsilane]", "note": "O–H* + HfCl₄ → O–HfCl₃* + HCl. Somewhere on its path other bonds changed too, or an inhibitor was pushed up.", "r²SCAN+rVV10": -0.87, "rev-vdW-DF2": -0.54, "optB88-vdW": -0.8, "HSE06-D3(BJ)": -0.96, "ωB97M-V": -0.88}, {"member": "aniline", "note": "O–H* + HfCl₄ → O–HfCl₃* + HCl. Somewhere on its path other bonds changed too, or an inhibitor was pushed up.", "r²SCAN+rVV10": -1.5, "rev-vdW-DF2": -1.35, "optB88-vdW": -1.62, "HSE06-D3(BJ)": -1.76}, {"member": "hexyne [3-hexyne]", "note": "O–H* + HfCl₄ → O–HfCl₃* + HCl. Somewhere on its path other bonds changed too, or an inhibitor was pushed up.", "r²SCAN+rVV10": -1.25, "rev-vdW-DF2": -1.06, "optB88-vdW": -1.3, "HSE06-D3(BJ)": -1.35}]}, {"quantity": "the energy of the fastest reaction's top on the full layer, from the reactants, in eV", "methods_and_checks": ["Plane-wave PAW DFT on slabs in the DFT code. Learned potentials proposed the structures, r²SCAN+rVV10 converged them, and any other method is a single point on those. Energies have no zero-point terms. Each member has the fastest of its searched reactions, by transition-state theory at 250 °C and 10 Pa, so the sort can change along the series. A product can fall back until its by-product leaves, or until a further step uses it up, which is assumed to take a second. An H atom that splits off an arriving molecule on a metal is assumed not to return. The layer is one packing in a small periodic cell, on an ideal slab, and a missing molecule repeats in every cell. A real layer has a range of gaps, and boundaries and dirt, and can spread aside to make room. A co-reactant can also change it, as by hydrolysing a silane's remaining ligands. So these numbers don't say whether a real film grows. No barrier in a layer has been checked against a measurement. Forty cases on layers were searched again, from another seed and with twice the effort. In r²SCAN+rVV10, 76 bound states moved by 0.06 eV on average (5% of the binding), and three were lower by 0.2 to 0.9 eV. 126 reactions' tops moved by 0.15 eV (13% of their mean distance from the gas's level): 12 were lower by 0.2 to 1.3 eV, and 14 higher by 0.2 to 1.0. So the fastest rate at 250 °C moved over a hundredfold on 17 of 75 faces. Both searches share their potentials and their rules for sites, and can miss the same path. These are calculated steps on ideal slabs, and no forecast of whether or where a film grows, even where the methods agree. A rule that we built on such steps called 22 of 50 published cases of selective deposition rightly (44%), where always saying “no selectivity” gets 25."], "members": [{"member": "BuPO₃H₂ [butylphosphonic acid]", "note": "[C₄H₁₀O₃P]H* + HfCl₄ → [C₄H₁₀O₃P]HfCl₃* + HCl, where the inhibitor's group is in square brackets.", "r²SCAN+rVV10": -0.74, "rev-vdW-DF2": -0.47, "optB88-vdW": -0.75, "HSE06-D3(BJ)": -0.77, "ωB97M-V": -0.9}, {"member": "BuSH [butanethiol]", "note": "O–H* + HfCl₄ → O–HfCl₃* + HCl.", "r²SCAN+rVV10": -0.96, "rev-vdW-DF2": -0.79, "optB88-vdW": -0.99, "ωB97M-V": -1.05}, {"member": "EtOH [ethanol]", "note": "[C₂H₅O]* + HfCl₄ → Cl* + [C₂H₅O]HfCl₃, where the inhibitor's group is in square brackets. It rises to its products. Somewhere on its path other bonds changed too, or an inhibitor was pushed up."}, {"member": "Hacac [acetylacetone (enol)]", "note": "O–H* + HfCl₄ → O–HfCl₃* + HCl.", "r²SCAN+rVV10": -1.15, "rev-vdW-DF2": -0.88, "optB88-vdW": -1.21, "HSE06-D3(BJ)": -1.44, "ωB97M-V": -1.24}, {"member": "Si(nPr)(OMe)₃ [trimethoxy(propyl)silane]", "note": "O–H* + HfCl₄ → O–HfCl₃* + HCl. Its top is a constrained structure, and no saddle.", "r²SCAN+rVV10": -0.55, "rev-vdW-DF2": -0.3, "optB88-vdW": -0.59, "HSE06-D3(BJ)": -0.64, "ωB97M-V": -0.67}, {"member": "SiMe₂(NMe₂)₂ [bis(dimethylamino)dimethylsilane]", "note": "O–H* + HfCl₄ → O–HfCl₃* + HCl. Its top is a constrained structure, and no saddle. Somewhere on its path other bonds changed too, or an inhibitor was pushed up. Its products apart lie higher still.", "r²SCAN+rVV10": -0.65, "rev-vdW-DF2": -0.44, "optB88-vdW": -0.68, "HSE06-D3(BJ)": -0.8}, {"member": "SiMe₃(NMe₂) [(dimethylamino)trimethylsilane]", "note": "O–[C₃H₉Si]* + HfCl₄ → O–HfCl₃* + [C₃H₉Si]Cl, where the inhibitor's group is in square brackets. Its top is a constrained structure, and no saddle. Somewhere on its path other bonds changed too, or an inhibitor was pushed up.", "r²SCAN+rVV10": -0.02, "rev-vdW-DF2": 0.18, "optB88-vdW": -0.12, "HSE06-D3(BJ)": -0.21, "ωB97M-V": -0.16}, {"member": "aniline", "note": "O–H* + HfCl₄ → O–HfCl₃* + HCl. Its top is a constrained structure, and no saddle.", "r²SCAN+rVV10": -1.4, "rev-vdW-DF2": -1.17, "optB88-vdW": -1.52, "HSE06-D3(BJ)": -1.71}, {"member": "hexyne [3-hexyne]", "note": "O–H* + HfCl₄ → O–HfCl₃* + HCl. Somewhere on its path other bonds changed too, or an inhibitor was pushed up.", "r²SCAN+rVV10": -0.97, "rev-vdW-DF2": -0.77, "optB88-vdW": -1.1}]}]}